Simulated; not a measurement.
{"formula": "FrMgPO4·6H2O", "space_group": "F-43m", "property": "effective masses", "method": {"name": "r²SCAN without spin–orbit coupling or phonons, as the bare bands' conductivity masses, averaged over each edge's carriers at 300 K", "program": "The DFT code and BoltzTraP2 26.3.1"}, "notes": ["The distance to the next band is the least at one k-point, among the states within 0.1 eV of the edge.", "The remaining notes are on the crystal's structure and ground state.", "Nearly all the compounds of Fr from which the hull is built are copies of like elements' compounds, so a missing competing phase is likelier than usual.", "The gap in r²SCAN is typically 20 to 30% too narrow, by our tests."], "caution": "Some of these results are doubtful; see the notes after them.", "structure": {"cell": {"a": 10.033}, "sites": [["Fr", "4a", 0, 0, 0], ["Mg", "4c", 0.25, 0.25, 0.25], ["H", "48h", 0.1923, 0.1923, 0.5114], ["P", "4b", 0.5, 0.5, 0.5], ["O", "16e", 0.589, 0.589, 0.589], ["O", "24g", 0.0441, 0.25, 0.25]], "relaxed_in": "r²SCAN", "starting_structure": "a guess, made by putting other elements into another crystal's structure, with its cell estimated from like compounds, by learned potentials and a fit to DFT's volumes"}, "values": {"electron_mass_mₑ": 0.48, "electron_density_of_states_mass_mₑ": 0.48, "effective_density_of_conduction_states_at_300_K_per_cm3": 8.3e+18, "conduction_bottom_at": "Γ", "distance_to_the_next_conduction_band_eV": 2.57, "hole_mass_mₑ": 4.6, "hole_density_of_states_mass_mₑ": 12, "effective_density_of_valence_states_at_300_K_per_cm3": 1.1e+21, "valence_top_at": "L", "distance_to_the_next_valence_band_eV": 0.0}, "ground_state": {"method": "r²SCAN", "program": "dft", "energy_above_hull_meV_per_atom": 0, "magnetic_order": "none"}, "notes_on_the_results": {"on_the_method": {"known_error": "We have no test on bands as narrow as its holes', whose masses depend strongly on the functional, and whose real carriers often hop as small polarons, while in our tests the electrons' masses of 12 semiconductors were 8% off HSE06's."}}, "run_times": {"this_property": ["r²SCAN single point with band energies (25 atoms, 4×4×4 k-mesh, bands at 16 k-points): 9 s on 4 vCPUs (AMD EPYC).", "r²SCAN single point with band energies, 4 runs (25 atoms, 4×4×4 k-mesh): from 9 s (bands at 80 k-points) to 33 s (bands at 320 k-points) on 16 vCPUs, summing to 85 s.", "BoltzTraP2, band interpolation and Boltzmann transport (25 atoms, 4 bands, 106 irreducible k-points): 4 s on 4 vCPUs (AMD EPYC).", "Together these used 24 vCPU-minutes."]}}